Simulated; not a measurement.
{"capacitor": "A film of polar (Pca2₁) HfO₂ (111), 6 cation planes thick, at the polar bulk's lattice, between Ru(0001) electrodes, polarised upwards, with one O vacancy just above cation plane 4 (by its place in the cubic fluorite), on a site that is fourfold in the bulk", "model": "It's a periodic stack at 0 K, which starts as one domain with abrupt, coherent interfaces, though the search may move their outermost anions. One slab of the electrode joins the film's top to the next image's bottom, which shorts the capacitor. The cell's area is 44.9 Å², each plane has 4 of the film's cations, and the electrodes are strained onto it. Unless a change is named, the film starts stoichiometric, with each face ending in a whole plane of O, one for each outermost cation. Its polar axis is at about 55° to its normal. Polarisation is counted from the cubic fluorite's, with every O kept between its two planes of cations.", "method": "Plane-wave PAW DFT in VASP 6.6.1 at 520 eV, with 4 irreducible k-points, Gaussian smearing of 0.15 eV and no spin. For each face the learned potential PET-MAD proposed structures, from a basin-hopping search of the registry and the outermost atoms' places, at one orientation of the electrode. Where it found several low ones, they were ranked by three DFT steps each, in a film of 4 cation planes whose middle was held as in the bulk. The whole stack's atoms and its third cell vector were then relaxed in r²SCAN+rVV10, with PET-MAD proposing the steps. Every other method is a single point on that structure. In that relaxed stack PET-MAD tried 2 anions to take. After three DFT steps its best starts had 0.19 eV and 0.00 eV (from the unrelaxed site) over the one that was relaxed in r²SCAN+rVV10, as a neutral cell. The defect repeats every 45 Å² (2.2×10¹⁴ cm⁻²), with its nearest image 7.1 Å away. A defect can trade electrons with the electrodes, and a charged one is then a sheet of charge, which can cost more than a dilute one would. The O goes to O₂ at 0 K, with no zero-point energy or correction of the molecule's binding. Where atoms took each other's sites, the defect is given where it ended. The emptied site is carried with the cation planes beside it. The bands' shifts are those of the electrostatic potential at the cations. A barrier is the distance from the Fermi level to the film's band edge, extrapolated to its outermost cations along the straight line of the electrostatic potential at its middle's atoms, whose slope is the field. In a polar (001) fluorite that line is fitted with a tail from each face, which falls to 31% a plane, so its field is the one that the middle would have without the faces' distortions. r²SCAN+rVV10's edges are those of a crystal that repeats the film's middle, on a Γ-centred mesh and without spin–orbit coupling. A layer's offset is null where it lacks a fifth or more of the bulk's anions.", "known_errors": "These energies have no measured values to be checked against. Faces of nearly the same energy can have very different barriers, and the search can miss a lower one. Between HfO₂, Hf₀.₅Zr₀.₅O₂ and ZrO₂ on one electrode, beyond the usual shift between those films, 30% of the barriers differed by over 0.25 eV (14% of their mean), and the worst by 2.5 eV, which can reverse the change on switching. So such a difference may come from the face that was found, and not from the film or electrode.", "numerical_checks": "The relaxation took 6 DFT points, and left a largest force of 0.030 eV/Å. A single point with spin, repeated with a tighter tolerance as it hadn't settled, ended with no moment over 0.05 µB.", "the_film's_bulk": {"lattice": "stress-free", "atoms_in_its_cell": 12, "that_cell's_r²SCAN+rVV10_edges_A": [5.221, 5.012, 5.035], "angles_deg": [90.0, 90.0, 90.0], "gaps_eV": {"r²SCAN+rVV10": 4.95, "PBEsol": 4.36, "LDA": 4.28, "RPBE": 4.54, "TASK": 5.82, "HSE06": 6.12}, "the_polar_phase's_r²SCAN+rVV10_polarisation_across_the_film_uC_per_cm2": 32.0, "its_PBEsol_optical_permittivity": 5.09}, "the_electrodes": {"crystal": "hcp Ru", "face": "Ru(0001)", "r²SCAN+rVV10_bulk_a_b_c_A": [2.699, 2.699, 4.255], "principal_strains_to_fit_the_film_percent": [2.1, -0.5], "atomic_planes": 6, "atoms_in_its_first_plane": {"Ru": 7}}, "energy_to_make_it_eV": {"r²SCAN+rVV10": 6.75, "PBEsol": 6.2, "LDA": 6.68, "RPBE": 5.65, "the_methods_agree_in_sign": "yes", "PBEsol_on_a_finer_k-mesh": 6.2}, "without_the_defect": {"outcome": "It stays polar, with 108% of the bulk's polarisation across its middle.", "r²SCAN+rVV10_barriers_at_the_bottom_and_top_eV": {"for_electrons": [2.12, 2.32], "for_holes": [2.83, 2.62]}, "r²SCAN+rVV10_upward_field_MV_per_cm": 1.4}, "r²SCAN+rVV10_surroundings": {"the_emptied_site": {"height_above_the_bottom_cation_plane_A": 9.69, "its_nearest_atoms_before_A": "Hf 2.13; Hf 2.15; Hf 2.21; Hf 2.21; O 2.52; O 2.52; O 2.52; O 2.64", "and_after_A": "Hf 2.11; Hf 2.12; Hf 2.20; Hf 2.25; O 2.42; O 2.45; O 2.47; O 2.60"}, "electrons_that_the_electrode's_own_atoms_gain_at_the_bottom_and_top_by_Bader": [0.01, 0.04], "cation_planes_from_the_bottom": {"height_A": [0.0, 2.95, 5.89, 8.81, 11.73, 14.65], "cations'_offset_above_their_layer's_anions_A": [0.15, 0.18, 0.18, 0.18, 0.19, 0.24], "that_offset_in_the_bulk_A": [0.17, 0.17, 0.17, 0.17, 0.17, 0.17], "states_at_the_Fermi_level_per_eV_and_cation": [0.11, 0.0059, 0.018, 0.23, 0.097, 0.14], "cations'_mean_Bader_charge_e": [2.57, 2.66, 2.66, 2.43, 2.6, 2.51], "that_offset_without_the_defect_A": [0.16, 0.18, 0.18, 0.18, 0.18, 0.23], "the_defect's_shift_of_the_bands_against_the_Fermi_level_eV": [-0.01, -0.05, -0.09, 0.13, -0.05, -0.02]}}, "r²SCAN+rVV10_structure": {"formula": "O47Hf24Ru42", "cell_A": [[-3.471, 6.199, 0.0], [-7.237, 0.0, 0.0], [1.108, -1.267, 30.772]], "only_these_atoms_are_printed": "those within 4.5 Å of the defect", "the_emptied_site_x_y_z_A": [-8.67, 5.45, 9.69], "atoms_x_y_z_A": "Hf -6.99 4.12 5.74; Hf -5.13 1.23 6.04; O -10.38 6.19 6.43; O -3.19 1.03 6.83; O -7.58 4.68 7.61; O -7.99 1.77 7.84; O -3.01 4.24 8.02; O -5.30 1.17 8.21; O -5.16 5.38 8.58; Hf -7.02 0.05 8.65; Hf -3.48 0.10 8.80; Hf -4.83 3.28 8.86; Hf -8.58 3.38 8.95; O -3.11 2.12 9.37; O -6.64 3.11 9.76; O -0.32 0.56 10.52; O -4.22 3.91 10.75; O -3.03 0.10 10.90; O -8.77 3.42 11.06; O -5.15 1.30 11.47; Hf -3.21 2.17 11.55; Hf -6.95 2.23 11.68; Hf -8.29 5.39 11.78; Hf -4.80 5.47 11.92; O -6.55 4.22 12.33; O -10.10 5.33 12.71; O -7.60 6.04 13.67"}, "run_times": ["r²SCAN+rVV10 relaxation of the film's bulk crystal in VASP (12 atoms): 676 s on 32 vCPUs (AMD EPYC).", "r²SCAN+rVV10, PBEsol, LDA, RPBE, TASK band edges of the film's bulk crystal in VASP (12 atoms): 71 s on 32 vCPUs (AMD EPYC).", "HSE06 band edges of the film's bulk crystal in VASP (12 atoms): 1,942 s on 32 vCPUs (AMD EPYC).", "r²SCAN+rVV10 Berry phases and PBEsol optical permittivity of the film's bulk crystal in VASP (12 atoms): 841 s on 32 vCPUs (AMD EPYC).", "r²SCAN+rVV10 relaxation of an electrode's bulk crystal in VASP (2 atoms): 217 s on 16 vCPUs (AMD EPYC).", "r²SCAN+rVV10 relaxation and single points of a molecule in VASP (2 atoms): 313 s on 16 vCPUs (AMD EPYC).", "search for an interface's structure with the learned potential PET-MAD, 2 runs (78 atoms): 423 to 440 s each on 32 vCPUs (AMD EPYC).", "first relaxation of a capacitor with the learned potential PET-MAD, 5 runs (90 to 114 atoms): 12 to 22 s each on 8 vCPUs (AMD EPYC, Intel Xeon).", "r²SCAN+rVV10 relaxation of a capacitor in VASP, with steps from PET-MAD, 8 runs (90 to 114 atoms): 1,089 to 5,082 s each on 32 vCPUs (AMD EPYC, Intel Xeon).", "search for a defect's site with the learned potential PET-MAD (114 atoms): 92 s on 32 vCPUs (Intel Xeon).", "r²SCAN+rVV10 single point of a capacitor in VASP, with Bader charges by critic2, 2 runs (113 to 114 atoms): 622 to 981 s each on 32 vCPUs (AMD EPYC, Intel Xeon).", "PBEsol, LDA, RPBE single points of a capacitor in VASP, 2 runs (113 to 114 atoms): 814 to 890 s each on 32 vCPUs (AMD EPYC).", "PBEsol single point of a capacitor in VASP, 2 runs (113 to 114 atoms): 1,142 to 1,226 s each on 32 vCPUs (AMD EPYC).", "r²SCAN+rVV10 single point of a capacitor with spin in VASP, 2 runs (113 to 114 atoms): 2,853 to 4,148 s each on 32 vCPUs (Intel Xeon).", "tighter r²SCAN+rVV10 single point of a capacitor with spin in VASP (113 atoms): 9,993 s on 32 vCPUs (AMD EPYC).", "TASK single point of a capacitor in VASP (114 atoms): 1,049 s on 32 vCPUs (AMD EPYC).", "r²SCAN+rVV10 band edges and Berry phase of a crystal that repeats the film's middle in VASP (12 atoms): 80 s on 32 vCPUs (Intel Xeon)."]}